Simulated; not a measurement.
{"material": "P6₃/mmc MnTe(0001) on P-3m1 AgBiS₂(0001)", "family": "junctions of semiconductors and insulators", "design": {"substrate": "AgBiS2", "film": "MnTe", "fit": 1}, "method": "Our DFT code. r²SCAN+rVV10 with PAW at 480 eV and a dipole correction, on two stoichiometric slabs that meet at one interface, in vacuum. A metal's slab is about 12 Å thick, and another's about 18 to 22 Å, or less in the densest crystals. The learned potential PET-MAD, with D3, thins the strained film, relaxes each slab's far face, and searches the placings of a few stored endings. It moves a magnetic metal, and some other magnets, only as a whole, and those thin as a usual metal does. For up to three pairs of endings, DFT then relaxes up to 6 Å on each side of the interface, with the rest of the film rigid, and the same atoms of each slab alone. The values are those of the pair with the highest work of separation less the cost of its two cuts, which is the potential's less what the bare slabs gain in DFT. Band edges are the unstrained bulk crystals' in HSE06, plus spin–orbit shifts from r²SCAN in VASP where an element is as heavy as Cu (in a magnet, only with Se, Br, Te or I). They are lined up by the atoms' potentials in each slab's middle, and followed to the interface along any field there. Where a metal's carriers enter r²SCAN's own bands, they are read just behind the relaxed atoms. The crystals were relaxed once beforehand in VASP's r²SCAN+rVV10, and PET-MAD ranked their faces.", "check_against_measurements": {"summary": "The valence offsets were compared with published measurements on 103 pairs, whatever face was measured, and the conduction offsets on 40, many of them derived from measured gaps. They were 0.91 and 0.93 eV off (root mean square). Half of the valence offsets were within 0.38 eV, but 19 missed by over 1 eV, and the worst by 3.9 eV. Sorted afterwards, those with a face that is said to be made neutral by a partly filled plane, or with a warning of a field, did no better than predicting no change, and those with a gap of over 6 eV were about 1.2 eV off. The work and the dipole are unchecked. About a fifth of the library was added after this comparison: most of its magnets, ordered alloys and semimetals, every crystal of over 24 atoms, and those with Pr, Nd or a noble gas.", "properties": {"valence offset": {"bar": "missed, with a mean error in a change of 0.92 eV, against a bar of 0.35 and 1.76 for predicting no change", "least_change_taken_as_resolved": "0.95 eV"}, "conduction offset": {"bar": "missed, with a mean error in a change of 0.70 eV, against a bar of 0.35 and 1.42 for predicting no change", "least_change_taken_as_resolved": "0.95 eV"}}}, "no_result": "The band edges of bulk AgBiS₂ couldn't be calculated, so no DFT was run on the interface. The electrons did not reach self-consistency.", "run_times": ["structure search with the learned potential PET-MAD and D3 (76 atoms): 170 s on 16 vCPUs (Intel Xeon).", "r²SCAN+rVV10 potentials and edges of a bulk crystal in our DFT code, 2 runs (4 to 12 atoms): 5 to 6 s each on 16 vCPUs (AMD EPYC).", "HSE06 band edges of a bulk crystal in our DFT code, 2 runs (4 to 12 atoms): 14 to 21 s each on 16 vCPUs (AMD EPYC, Intel Xeon)."]}